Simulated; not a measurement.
{"formula": "InW3Te3", "space_group": "P6_3/m", "property": "orbital make-up of the electronic states", "method": {"name": "r²SCAN+rVV10, with Löwdin's projections of the states", "program": "our DFT code", "known_error": "In our tests on 61 crystals, our DFT code and VASP agreed within 0.05 eV on a centre and 1 point on a share nine times in ten, but another choice of orbitals often changes a share by 10 to 60% of itself, and typically moves a centre by 0.1 eV, or by 0.3 for an early metal's d and 0.7 for a metal's p."}, "notes": ["Our DFT code projects the states on free atoms' orbitals, made orthogonal by Löwdin's method, and our own script averages over energy, so counts and shares are approximate.", "A shell's centre is the mean energy of the middle 80% of its filled states, over all its element's atoms, and its marks are the means around their 10% and 90% points. Its count includes its share of the bonds, so a formally empty shell has one too.", "Energies are from the Fermi level, and states are counted down to −17 eV. A shell may have gaps between its marks, so its centre is a mean and needn't be a level. Weight in a distant band can pull a mark far out, and the centre too.", "Densities of states are of both spins, and are converged to about 5%, except beside narrow peaks and in dips. Those at the Fermi level are averaged over about 0.1 eV, so beside a steep edge they take in its tail.", "The rest of the states lies in shells that aren't named, such as most elements' outer s, or in no orbital, as between the atoms. Most metals' empty p shells aren't projected on, so their neighbours' counts and shares take in part of that weight.", "These states are calculated without spin–orbit coupling, which would split In 5p, Te 5p and W 5d."], "structure": {"cell": {"a": 9.551, "c": 4.545}, "sites": [["In", "2c", "1/3", "2/3", 0.25], ["W", "6h", 0.0279, 0.1721, 0.25], ["Te", "6h", 0.3733, 0.3114, 0.25]], "relaxed_in": "r²SCAN+rVV10", "starting_structure": "a guess, made by putting other elements into another crystal's structure, and relaxing or resizing it with learned potentials"}, "values": {"filled_shells": {"In 5s": {"electrons_per_atom": 1.9, "centre_eV": -4.41, "lower_mark_eV": -6.8, "upper_mark_eV": -1.7}, "In 5p": {"electrons_per_atom": 1.1, "centre_eV": null, "lower_mark_eV": null, "upper_mark_eV": -1.6}, "W 5d": {"electrons_per_atom": 5.0, "centre_eV": -3.35, "lower_mark_eV": -6.2, "upper_mark_eV": -1.5}, "Te 5s": {"electrons_per_atom": 1.8, "centre_eV": -12.17, "lower_mark_eV": -13.0, "upper_mark_eV": -7.7}, "Te 5p": {"electrons_per_atom": 4.3, "centre_eV": -3.78, "lower_mark_eV": -6.3, "upper_mark_eV": -1.6}}, "states_at_the_fermi_level_per_eV_per_atom": 0.063, "mean_states_per_eV_per_atom_in_ranges_from_the_fermi_level": {"−1.5 to 0 eV": 0.25, "−0.3 to 0 eV": 0.053, "0 to 0.3 eV": 0.15, "0 to 1.5 eV": 0.6}, "shares_at_the_fermi_level_percent": {"W 5d": 71, "Te 5p": 13, "In 5p": 11, "Te 5s": 2, "the rest": 4}, "states_at_the_fermi_level_per_eV_per_atom_of_its_element": {"In 5s": 0.001, "In 5p": 0.047, "W 5d": 0.11, "Te 5s": 0.002, "Te 5p": 0.019}}, "ground_state": {"method": "r²SCAN+rVV10", "program": "our DFT code", "energy_above_hull_meV_per_atom": 106, "magnetic_order": "none"}, "notes_on_the_results": {"notes": ["Part of In 5p lies far down, among the s bands, which pull its lower mark down to −12.6 eV, and can pull its centre too, which comes out at −5.29 eV, so neither is given as a value.", "Within 1.5 eV of the Fermi level the density of states, per eV and atom and averaged over about 0.1 eV, is highest (1.06) at +1.35 eV. Within 1.5 eV of the Fermi level it is lowest (0.033) at +0.05 eV."]}, "run_times": {"this_property": ["Our DFT code, r²SCAN+rVV10 single point with density of states (14 atoms, 112 k-points, 960-point k-mesh for the density of states): 53 s on 16 vCPUs (Intel Xeon)."]}}